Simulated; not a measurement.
{"series": "Interstitials diffusing along the (10-12) twin boundary of TaN (WC type)", "what_changes": "the moving element", "about": "These values are gathered from the members' own records, and the series may have further members that aren't given here. A pair of members is compared in the methods that have both. The methods disagree on it if two put it in opposite orders, each by more than any stated margin, and it's otherwise too close to tell if one is within that margin. Signs are counted likewise. A percentage is null where the mean size is within the margin. Agreement between methods doesn't show that they're right.", "quantities": [{"quantity": "migration barrier in the easiest direction, in eV", "methods_and_checks": [{"for": ["H as an interstitial", "the N interstitial", "O as an interstitial, or on a site beside an interstitial N atom", "F as an interstitial, or on a site beside an interstitial N atom", "Al as an interstitial", "Cl as an interstitial", "Cu as an interstitial", "Ru as an interstitial", "the Ta interstitial"], "about": "r²SCAN forms and saddles in the DFT code, from a learned potential's search, with the other methods as single points on those structures, scaled to their own lattices. They're at 0 K, with one defect in a small periodic cell. Each migration barrier counts from the lowest state in its own cell, so a boundary that binds the mover can have a higher one than the crystal and still carry more. A migration barrier leaves out the cost of forming the defect. No antisites were sought. Too few measurements could be compared to pass or fail our migration barriers in conducting compounds. The mean error of r²SCAN was 1.56 eV for 3 loosely measured activation energies of guests in films of TiN (205% of their size, with all of ours too high). Such measurements disagree widely, and a film may have open gaps between its grains."}, {"for": ["Co as an interstitial"], "about": "r²SCAN forms and saddles in the DFT code, from a learned potential's search, with the other methods as single points on those structures, scaled to their own lattices. They're at 0 K, with one defect in a small periodic cell. Each migration barrier counts from the lowest state in its own cell, so a boundary that binds the mover can have a higher one than the crystal and still carry more. A migration barrier leaves out the cost of forming the defect. No antisites were sought. Too few measurements could be compared to pass or fail our migration barriers in conducting compounds. The mean error of r²SCAN was 1.56 eV for 3 loosely measured activation energies of guests in films of TiN (205% of their size, with all of ours too high). Such measurements disagree widely, and a film may have open gaps between its grains."}], "members": [{"member": "H as an interstitial", "r²SCAN": 0.65, "PBEsol": 0.54, "RPBE": 0.57}, {"member": "the N interstitial", "note": "For the N interstitial, at the boundary: in this narrow cell it can travel through its periodic image, by a closed row of displaced atoms or by leaving a part of itself behind, which is no lone defect's route. Such forms, and the hops whose proposed paths do so, were set aside. ", "r²SCAN": 0.99, "PBEsol": 1.14, "RPBE": 0.93}, {"member": "O as an interstitial, or on a site beside an interstitial N atom", "r²SCAN": 1.39, "PBEsol": 1.39, "RPBE": 1.32}, {"member": "F as an interstitial, or on a site beside an interstitial N atom", "r²SCAN": 1.8, "PBEsol": 1.7, "RPBE": 1.63}, {"member": "Al as an interstitial", "note": "For Al as an interstitial, at the boundary: its lowest form also has Ta of the clean cell over 0.7 Å from any site, as when the guest pushes an atom aside or takes its place.", "r²SCAN": 0.46, "PBEsol": 0.35, "RPBE": 0.38}, {"member": "Cl as an interstitial", "note": "At the boundary its lowest form is Cl on N and what that has displaced, which in r²SCAN is 1.25 eV under the lowest listed one with no antisite. In the perfect crystal its lowest form is Cl on N and what that has displaced, which in r²SCAN is 2.86 eV under the lowest listed one with no antisite. For Cl as an interstitial, at the boundary: its lowest form has an atom on another element's site, and might come apart. Such forms weren't sought systematically, so other cells may have one that was missed. In r²SCAN, at the relaxations' settings, it lies 1.26 eV under the lowest relaxed form with none, from which its barriers would be that much lower. For Cl as an interstitial, at the boundary: its lowest form also has N of the clean cell over 0.7 Å from any site, as when the guest pushes an atom aside or takes its place.", "r²SCAN": 2.02, "PBEsol": 1.81, "RPBE": 1.93}, {"member": "Co as an interstitial", "r²SCAN": 0.57, "PBEsol": 0.62, "RPBE": 0.53}, {"member": "Cu as an interstitial", "r²SCAN": 0.51, "PBEsol": 0.5, "RPBE": 0.39}, {"member": "Ru as an interstitial", "note": "For Ru as an interstitial, at the boundary: its lowest form also has Ta of the clean cell over 0.7 Å from any site, as when the guest pushes an atom aside or takes its place.", "r²SCAN": 0.86, "PBEsol": 0.86, "RPBE": 0.82}, {"member": "the Ta interstitial", "r²SCAN": 3.14, "PBEsol": 2.96, "RPBE": 2.77}], "agreement": {"margin": 0.05, "PBEsol against r²SCAN": {"on_each_member's_sign": {"agree": 10, "disagree": 0}, "on_each_pair's_order": {"agree": 42, "disagree": 1, "too_close_to_tell": 2}, "mean_difference": -0.052, "mean_absolute_difference_as_percent_of_the_mean_size": 7.4, "mean_absolute_difference_in_changes_between_members_as_percent_of_their_mean_size": 13.5}, "RPBE against r²SCAN": {"on_each_member's_sign": {"agree": 10, "disagree": 0}, "on_each_pair's_order": {"agree": 43, "disagree": 0, "too_close_to_tell": 2}, "mean_difference": -0.112, "mean_absolute_difference_as_percent_of_the_mean_size": 9.0, "mean_absolute_difference_in_changes_between_members_as_percent_of_their_mean_size": 9.8}}}, {"quantity": "segregation energy of the lowest state, in eV (negative where it's bound)", "methods_and_checks": [{"for": ["H as an interstitial", "O as an interstitial, or on a site beside an interstitial N atom"], "about": "r²SCAN forms and saddles in the DFT code, from a learned potential's search, with the other methods as single points on those structures, scaled to their own lattices. They're at 0 K, with one defect in a small periodic cell. Each migration barrier counts from the lowest state in its own cell, so a boundary that binds the mover can have a higher one than the crystal and still carry more. A migration barrier leaves out the cost of forming the defect. No antisites were sought. Too few measurements could be compared to pass or fail our migration barriers in conducting compounds. The mean error of r²SCAN was 1.56 eV for 3 loosely measured activation energies of guests in films of TiN (205% of their size, with all of ours too high). Such measurements disagree widely, and a film may have open gaps between its grains."}, {"for": ["the N interstitial", "F as an interstitial, or on a site beside an interstitial N atom", "Al as an interstitial", "Cl as an interstitial", "Cu as an interstitial", "Ru as an interstitial", "the Ta interstitial"], "about": "r²SCAN forms and saddles in the DFT code, from a learned potential's search, with the other methods as single points on those structures, scaled to their own lattices. They're at 0 K, with one defect in a small periodic cell. Each migration barrier counts from the lowest state in its own cell, so a boundary that binds the mover can have a higher one than the crystal and still carry more. A migration barrier leaves out the cost of forming the defect. No antisites were sought. Too few measurements could be compared to pass or fail our migration barriers in conducting compounds. The mean error of r²SCAN was 1.56 eV for 3 loosely measured activation energies of guests in films of TiN (205% of their size, with all of ours too high). Such measurements disagree widely, and a film may have open gaps between its grains. The perfect crystal's energy, from which a segregation energy counts, is corrected to a cell of 432 sites, by r²SCAN's change there, in every method. "}, {"for": ["Co as an interstitial"], "about": "r²SCAN forms and saddles in the DFT code, from a learned potential's search, with the other methods as single points on those structures, scaled to their own lattices. They're at 0 K, with one defect in a small periodic cell. Each migration barrier counts from the lowest state in its own cell, so a boundary that binds the mover can have a higher one than the crystal and still carry more. A migration barrier leaves out the cost of forming the defect. No antisites were sought. Too few measurements could be compared to pass or fail our migration barriers in conducting compounds. The mean error of r²SCAN was 1.56 eV for 3 loosely measured activation energies of guests in films of TiN (205% of their size, with all of ours too high). Such measurements disagree widely, and a film may have open gaps between its grains. The perfect crystal's energy, from which a segregation energy counts, is corrected to a cell of 432 sites, by r²SCAN's change there, in every method. "}], "members": [{"member": "H as an interstitial", "r²SCAN": -1.31, "PBEsol": -1.33, "RPBE": -1.22}, {"member": "the N interstitial", "note": "For the N interstitial, at the boundary: in this narrow cell it can travel through its periodic image, by a closed row of displaced atoms or by leaving a part of itself behind, which is no lone defect's route. Such forms, and the hops whose proposed paths do so, were set aside. ", "r²SCAN": -5.08, "PBEsol": -5.25, "RPBE": -4.56}, {"member": "O as an interstitial, or on a site beside an interstitial N atom", "r²SCAN": -3.31, "PBEsol": -3.38, "RPBE": -3.02}, {"member": "F as an interstitial, or on a site beside an interstitial N atom", "r²SCAN": -3.39, "PBEsol": -3.42, "RPBE": -3.17}, {"member": "Al as an interstitial", "note": "For Al as an interstitial, at the boundary: its lowest form also has Ta of the clean cell over 0.7 Å from any site, as when the guest pushes an atom aside or takes its place.", "r²SCAN": -6.31, "PBEsol": -6.09, "RPBE": -5.9}, {"member": "Cl as an interstitial", "note": "At the boundary its lowest form is Cl on N and what that has displaced, which in r²SCAN is 1.25 eV under the lowest listed one with no antisite. In the perfect crystal its lowest form is Cl on N and what that has displaced, which in r²SCAN is 2.86 eV under the lowest listed one with no antisite. For Cl as an interstitial, at the boundary: its lowest form has an atom on another element's site, and might come apart. Such forms weren't sought systematically, so other cells may have one that was missed. In r²SCAN, at the relaxations' settings, it lies 1.26 eV under the lowest relaxed form with none, from which its barriers would be that much lower. For Cl as an interstitial, at the boundary: its lowest form also has N of the clean cell over 0.7 Å from any site, as when the guest pushes an atom aside or takes its place. For Cl as an interstitial, in the perfect crystal: its lowest form has an atom on another element's site, and might come apart. Such forms weren't sought systematically, so other cells may have one that was missed. In r²SCAN, at the relaxations' settings, it lies 2.86 eV under the lowest relaxed form with none, from which its barriers would be that much lower. Its routes don't pass that form, so its barriers assume equilibrium between the forms, and leaving it may take more. For Cl as an interstitial, in the perfect crystal: its lowest form also has N of the clean cell over 0.7 Å from any site, as when the guest pushes an atom aside or takes its place.", "r²SCAN": -7.1, "PBEsol": -6.95, "RPBE": -6.47}, {"member": "Co as an interstitial", "r²SCAN": -4.81, "PBEsol": -4.61, "RPBE": -4.44}, {"member": "Cu as an interstitial", "note": "For Cu as an interstitial, in the perfect crystal: its route in any direction passes a form with an atom on another element's site, and such routes weren't sought systematically.", "r²SCAN": -5.22, "PBEsol": -5.06, "RPBE": -4.89}, {"member": "Ru as an interstitial", "note": "For Ru as an interstitial, at the boundary: its lowest form also has Ta of the clean cell over 0.7 Å from any site, as when the guest pushes an atom aside or takes its place. For Ru as an interstitial, in the perfect crystal: its route in any direction passes a form with an atom on another element's site, and such routes weren't sought systematically.", "r²SCAN": -8.69, "PBEsol": -8.46, "RPBE": -7.86}, {"member": "the Ta interstitial", "r²SCAN": -9.08, "PBEsol": -8.84, "RPBE": -7.89}], "agreement": {"margin": 0.05, "PBEsol against r²SCAN": {"on_each_member's_sign": {"agree": 10, "disagree": 0}, "on_each_pair's_order": {"agree": 43, "disagree": 1, "too_close_to_tell": 1}, "mean_difference": 0.091, "mean_absolute_difference_as_percent_of_the_mean_size": 2.7, "mean_absolute_difference_in_changes_between_members_as_percent_of_their_mean_size": 5.9}, "RPBE against r²SCAN": {"on_each_member's_sign": {"agree": 10, "disagree": 0}, "on_each_pair's_order": {"agree": 44, "disagree": 0, "too_close_to_tell": 1}, "mean_difference": 0.488, "mean_absolute_difference_as_percent_of_the_mean_size": 9.0, "mean_absolute_difference_in_changes_between_members_as_percent_of_their_mean_size": 12.6}}}, {"quantity": "migration barrier in the easiest direction less the perfect crystal's, in eV", "methods_and_checks": [{"for": ["H as an interstitial", "the N interstitial", "O as an interstitial, or on a site beside an interstitial N atom", "F as an interstitial, or on a site beside an interstitial N atom", "Al as an interstitial", "Cl as an interstitial", "Cu as an interstitial", "Ru as an interstitial", "the Ta interstitial"], "about": "r²SCAN forms and saddles in the DFT code, from a learned potential's search, with the other methods as single points on those structures, scaled to their own lattices. They're at 0 K, with one defect in a small periodic cell. Each migration barrier counts from the lowest state in its own cell, so a boundary that binds the mover can have a higher one than the crystal and still carry more. A migration barrier leaves out the cost of forming the defect. No antisites were sought. Too few measurements could be compared to pass or fail our migration barriers in conducting compounds. The mean error of r²SCAN was 1.56 eV for 3 loosely measured activation energies of guests in films of TiN (205% of their size, with all of ours too high). Such measurements disagree widely, and a film may have open gaps between its grains."}, {"for": ["Co as an interstitial"], "about": "r²SCAN forms and saddles in the DFT code, from a learned potential's search, with the other methods as single points on those structures, scaled to their own lattices. They're at 0 K, with one defect in a small periodic cell. Each migration barrier counts from the lowest state in its own cell, so a boundary that binds the mover can have a higher one than the crystal and still carry more. A migration barrier leaves out the cost of forming the defect. No antisites were sought. Too few measurements could be compared to pass or fail our migration barriers in conducting compounds. The mean error of r²SCAN was 1.56 eV for 3 loosely measured activation energies of guests in films of TiN (205% of their size, with all of ours too high). Such measurements disagree widely, and a film may have open gaps between its grains."}], "members": [{"member": "H as an interstitial", "r²SCAN": -1.17, "PBEsol": -1.01, "RPBE": -1.09}, {"member": "the N interstitial", "note": "For the N interstitial, at the boundary: in this narrow cell it can travel through its periodic image, by a closed row of displaced atoms or by leaving a part of itself behind, which is no lone defect's route. Such forms, and the hops whose proposed paths do so, were set aside. ", "r²SCAN": -1.71, "PBEsol": -1.07, "RPBE": -1.49}, {"member": "O as an interstitial, or on a site beside an interstitial N atom", "r²SCAN": -2.86, "PBEsol": -2.2, "RPBE": -2.44}, {"member": "F as an interstitial, or on a site beside an interstitial N atom", "r²SCAN": -2.05, "PBEsol": -1.56, "RPBE": -1.73}, {"member": "Al as an interstitial", "note": "For Al as an interstitial, at the boundary: its lowest form also has Ta of the clean cell over 0.7 Å from any site, as when the guest pushes an atom aside or takes its place.", "r²SCAN": -2.27, "PBEsol": -2.32, "RPBE": -1.88}, {"member": "Cl as an interstitial", "note": "At the boundary its lowest form is Cl on N and what that has displaced, which in r²SCAN is 1.25 eV under the lowest listed one with no antisite. In the perfect crystal its lowest form is Cl on N and what that has displaced, which in r²SCAN is 2.86 eV under the lowest listed one with no antisite. For Cl as an interstitial, at the boundary: its lowest form has an atom on another element's site, and might come apart. Such forms weren't sought systematically, so other cells may have one that was missed. In r²SCAN, at the relaxations' settings, it lies 1.26 eV under the lowest relaxed form with none, from which its barriers would be that much lower. For Cl as an interstitial, at the boundary: its lowest form also has N of the clean cell over 0.7 Å from any site, as when the guest pushes an atom aside or takes its place. For Cl as an interstitial, in the perfect crystal: its lowest form has an atom on another element's site, and might come apart. Such forms weren't sought systematically, so other cells may have one that was missed. In r²SCAN, at the relaxations' settings, it lies 2.86 eV under the lowest relaxed form with none, from which its barriers would be that much lower. Its routes don't pass that form, so its barriers assume equilibrium between the forms, and leaving it may take more. For Cl as an interstitial, in the perfect crystal: its lowest form also has N of the clean cell over 0.7 Å from any site, as when the guest pushes an atom aside or takes its place.", "r²SCAN": -2.16, "PBEsol": -1.79, "RPBE": -1.73}, {"member": "Co as an interstitial", "r²SCAN": -3.91, "PBEsol": -3.71, "RPBE": -3.52}, {"member": "Cu as an interstitial", "note": "For Cu as an interstitial, in the perfect crystal: its route in any direction passes a form with an atom on another element's site, and such routes weren't sought systematically.", "r²SCAN": -3.81, "PBEsol": -3.7, "RPBE": -3.39}, {"member": "Ru as an interstitial", "note": "For Ru as an interstitial, at the boundary: its lowest form also has Ta of the clean cell over 0.7 Å from any site, as when the guest pushes an atom aside or takes its place. For Ru as an interstitial, in the perfect crystal: its route in any direction passes a form with an atom on another element's site, and such routes weren't sought systematically.", "r²SCAN": -1.24, "PBEsol": -1.14, "RPBE": -1.13}, {"member": "the Ta interstitial", "r²SCAN": 2.85, "PBEsol": 2.75, "RPBE": 2.48}], "agreement": {"margin": 0.05, "PBEsol against r²SCAN": {"on_each_member's_sign": {"agree": 10, "disagree": 0}, "on_each_pair's_order": {"agree": 42, "disagree": 2, "too_close_to_tell": 1}, "mean_difference": 0.258, "mean_absolute_difference_as_percent_of_the_mean_size": 12.0, "mean_absolute_difference_in_changes_between_members_as_percent_of_their_mean_size": 16.2}, "RPBE against r²SCAN": {"on_each_member's_sign": {"agree": 10, "disagree": 0}, "on_each_pair's_order": {"agree": 43, "disagree": 0, "too_close_to_tell": 2}, "mean_difference": 0.241, "mean_absolute_difference_as_percent_of_the_mean_size": 13.1, "mean_absolute_difference_in_changes_between_members_as_percent_of_their_mean_size": 13.1}}}, {"quantity": "activation energy of that mover's dilute flux in the easiest direction less the perfect crystal's, in eV (with the segregation energy counted)", "methods_and_checks": [{"for": ["H as an interstitial", "O as an interstitial, or on a site beside an interstitial N atom"], "about": "r²SCAN forms and saddles in the DFT code, from a learned potential's search, with the other methods as single points on those structures, scaled to their own lattices. They're at 0 K, with one defect in a small periodic cell. Each migration barrier counts from the lowest state in its own cell, so a boundary that binds the mover can have a higher one than the crystal and still carry more. A migration barrier leaves out the cost of forming the defect. No antisites were sought. Too few measurements could be compared to pass or fail our migration barriers in conducting compounds. The mean error of r²SCAN was 1.56 eV for 3 loosely measured activation energies of guests in films of TiN (205% of their size, with all of ours too high). Such measurements disagree widely, and a film may have open gaps between its grains."}, {"for": ["the N interstitial", "F as an interstitial, or on a site beside an interstitial N atom", "Al as an interstitial", "Cl as an interstitial", "Cu as an interstitial", "Ru as an interstitial", "the Ta interstitial"], "about": "r²SCAN forms and saddles in the DFT code, from a learned potential's search, with the other methods as single points on those structures, scaled to their own lattices. They're at 0 K, with one defect in a small periodic cell. Each migration barrier counts from the lowest state in its own cell, so a boundary that binds the mover can have a higher one than the crystal and still carry more. A migration barrier leaves out the cost of forming the defect. No antisites were sought. Too few measurements could be compared to pass or fail our migration barriers in conducting compounds. The mean error of r²SCAN was 1.56 eV for 3 loosely measured activation energies of guests in films of TiN (205% of their size, with all of ours too high). Such measurements disagree widely, and a film may have open gaps between its grains. The perfect crystal's energy, from which a segregation energy counts, is corrected to a cell of 432 sites, by r²SCAN's change there, in every method. "}, {"for": ["Co as an interstitial"], "about": "r²SCAN forms and saddles in the DFT code, from a learned potential's search, with the other methods as single points on those structures, scaled to their own lattices. They're at 0 K, with one defect in a small periodic cell. Each migration barrier counts from the lowest state in its own cell, so a boundary that binds the mover can have a higher one than the crystal and still carry more. A migration barrier leaves out the cost of forming the defect. No antisites were sought. Too few measurements could be compared to pass or fail our migration barriers in conducting compounds. The mean error of r²SCAN was 1.56 eV for 3 loosely measured activation energies of guests in films of TiN (205% of their size, with all of ours too high). Such measurements disagree widely, and a film may have open gaps between its grains. The perfect crystal's energy, from which a segregation energy counts, is corrected to a cell of 432 sites, by r²SCAN's change there, in every method. "}], "members": [{"member": "H as an interstitial", "r²SCAN": -2.48, "PBEsol": -2.34, "RPBE": -2.3}, {"member": "the N interstitial", "note": "For the N interstitial, at the boundary: in this narrow cell it can travel through its periodic image, by a closed row of displaced atoms or by leaving a part of itself behind, which is no lone defect's route. Such forms, and the hops whose proposed paths do so, were set aside. ", "r²SCAN": -6.78, "PBEsol": -6.32, "RPBE": -6.05}, {"member": "O as an interstitial, or on a site beside an interstitial N atom", "r²SCAN": -6.17, "PBEsol": -5.58, "RPBE": -5.46}, {"member": "F as an interstitial, or on a site beside an interstitial N atom", "r²SCAN": -5.44, "PBEsol": -4.99, "RPBE": -4.9}, {"member": "Al as an interstitial", "note": "For Al as an interstitial, at the boundary: its lowest form also has Ta of the clean cell over 0.7 Å from any site, as when the guest pushes an atom aside or takes its place.", "r²SCAN": -8.58, "PBEsol": -8.41, "RPBE": -7.79}, {"member": "Cl as an interstitial", "note": "At the boundary its lowest form is Cl on N and what that has displaced, which in r²SCAN is 1.25 eV under the lowest listed one with no antisite. In the perfect crystal its lowest form is Cl on N and what that has displaced, which in r²SCAN is 2.86 eV under the lowest listed one with no antisite. For Cl as an interstitial, at the boundary: its lowest form has an atom on another element's site, and might come apart. Such forms weren't sought systematically, so other cells may have one that was missed. In r²SCAN, at the relaxations' settings, it lies 1.26 eV under the lowest relaxed form with none, from which its barriers would be that much lower. For Cl as an interstitial, at the boundary: its lowest form also has N of the clean cell over 0.7 Å from any site, as when the guest pushes an atom aside or takes its place. For Cl as an interstitial, in the perfect crystal: its lowest form has an atom on another element's site, and might come apart. Such forms weren't sought systematically, so other cells may have one that was missed. In r²SCAN, at the relaxations' settings, it lies 2.86 eV under the lowest relaxed form with none, from which its barriers would be that much lower. Its routes don't pass that form, so its barriers assume equilibrium between the forms, and leaving it may take more. For Cl as an interstitial, in the perfect crystal: its lowest form also has N of the clean cell over 0.7 Å from any site, as when the guest pushes an atom aside or takes its place.", "r²SCAN": -9.26, "PBEsol": -8.74, "RPBE": -8.21}, {"member": "Co as an interstitial", "r²SCAN": -8.72, "PBEsol": -8.32, "RPBE": -7.95}, {"member": "Cu as an interstitial", "note": "For Cu as an interstitial, in the perfect crystal: its route in any direction passes a form with an atom on another element's site, and such routes weren't sought systematically.", "r²SCAN": -9.02, "PBEsol": -8.76, "RPBE": -8.28}, {"member": "Ru as an interstitial", "note": "For Ru as an interstitial, at the boundary: its lowest form also has Ta of the clean cell over 0.7 Å from any site, as when the guest pushes an atom aside or takes its place. For Ru as an interstitial, in the perfect crystal: its route in any direction passes a form with an atom on another element's site, and such routes weren't sought systematically.", "r²SCAN": -9.93, "PBEsol": -9.6, "RPBE": -8.99}, {"member": "the Ta interstitial", "r²SCAN": -6.22, "PBEsol": -6.09, "RPBE": -5.41}], "agreement": {"margin": 0.05, "PBEsol against r²SCAN": {"on_each_member's_sign": {"agree": 10, "disagree": 0}, "on_each_pair's_order": {"agree": 42, "disagree": 1, "too_close_to_tell": 2}, "mean_difference": 0.345, "mean_absolute_difference_as_percent_of_the_mean_size": 4.8, "mean_absolute_difference_in_changes_between_members_as_percent_of_their_mean_size": 7.6}, "RPBE against r²SCAN": {"on_each_member's_sign": {"agree": 10, "disagree": 0}, "on_each_pair's_order": {"agree": 43, "disagree": 1, "too_close_to_tell": 1}, "mean_difference": 0.726, "mean_absolute_difference_as_percent_of_the_mean_size": 10.0, "mean_absolute_difference_in_changes_between_members_as_percent_of_their_mean_size": 9.7}}}]}